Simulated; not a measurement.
{"material": "Fddd Ag₂SeO₄(111) on R-3m RbHoS₂(0001)", "family": "junctions of semiconductors and insulators", "design": {"substrate": "RbHoS2", "film": "Ag2SeO4", "fit": 1}, "method": "One abrupt interface between two stoichiometric slabs in vacuum, at 0 K, with the film strained to the substrate. Indices are on the axes of each space group's standard setting. Each crystal was relaxed beforehand in r²SCAN+rVV10 in VASP. The learned potential PET-MAD ranked its faces and endings, and with D3 chose the arrangement, and but for magnetic metals and some other magnets set the film's thinning and inner displacements and each slab's far face, which DFT holds as they are. r²SCAN+rVV10 in our DFT code (PAW, 480 eV, dipole correction) relaxed up to 6 Å on each side of the interface, and the same atoms of each slab alone, for up to three pairs of endings. The values are those of the pair with the highest work of separation less the cost of its two cuts, which is the potential's less what the bare slabs gain in DFT. Band edges are those of the unstrained bulk crystals in HSE06, plus any spin–orbit shift from r²SCAN in VASP, lined up by the atoms' potentials in each slab's middle, and followed to the interface along any field there.", "check_against_measurements": {"summary": "The valence offsets were compared with published measurements on 103 pairs, whatever face was measured, and the conduction offsets on 40, many of them derived from measured gaps. They were 0.91 and 0.93 eV off (root mean square). Half of the valence offsets were within 0.38 eV, but 19 missed by over 1 eV, and the worst by 3.9 eV. Sorted afterwards, those with a face that is said to be made neutral by a partly filled plane, or with a warning of a field, did no better than predicting no change, and those with a gap of over 6 eV were about 1.2 eV off. The work and the dipole are unchecked. About a fifth of the library was added after this comparison: most of its magnets, ordered alloys and semimetals, every crystal of over 24 atoms, and those with Pr, Nd or a noble gas.", "properties": {"valence offset": {"bar": "missed, with a mean error in a change of 0.92 eV, against a bar of 0.35 and 1.76 for predicting no change", "least_change_taken_as_resolved": "0.95 eV"}, "conduction offset": {"bar": "missed, with a mean error in a change of 0.70 eV, against a bar of 0.35 and 1.42 for predicting no change", "least_change_taken_as_resolved": "0.95 eV"}}}, "known_limit": "Where our DFT code holds a lanthanide's 4f shell in the core, it uses pslibrary's PAW files with an added f projector. That projector was set by agreement with VASP, so a repeat in VASP isn't wholly independent. Our DFT code often warns that a k-mesh, which is shifted off Γ, lacks the crystal's symmetry. For 107 bulk crystals with that warning, the HSE06 gaps were within 0.1 eV of VASP's. Its effect on the slabs is untested.", "warnings": ["The 4f electrons of Ho are held in the core, as for a trivalent atom, by pslibrary's PAW files with an added f projector that was set by agreement with VASP.", "Nothing tests how far the two crystals would react in time, or whether this interface could be grown. Other faces, endings or oxygen contents can give very different values."], "caution": "Some of these results are doubtful; see the notes after them.", "substrate": {"formula": "RbHoS2", "space_group": "R-3m", "lattice_lengths_A": [4.022, 4.022, 22.815], "face": "(0001)", "cells_in_the_ending": 2, "outer_planes_before_relaxing": "Rb, S₂ at 2.3 Å", "on_the_relaxed_bare_face": "each element's outermost atom lies at a depth of 0.0 Å for Rb, 2.0 Å for S and 3.5 Å for Ho", "hse06_gap_eV": 3.16, "r2scan_rvv10_gap_without_spin_orbit_coupling_eV": 2.62, "spin_orbit_coupling_included": true, "bare_ionisation_energy_eV": 2.1, "bare_electron_affinity_eV": -1.06}, "film": {"formula": "Ag2SeO4", "space_group": "Fddd", "lattice_lengths_A": [5.957, 10.39, 12.924], "face": "(111)", "cells_in_the_ending": 1, "outer_planes_before_relaxing": "Ag, O₂ at 0.8 Å, AgO at 1.2 Å, SeO at 1.5 Å", "on_the_relaxed_bare_face": "each element's outermost atom lies at a depth of 0.0 Å for O, 0.2 Å for Ag and 1.0 Å for Se", "note": "The lattice lengths are the unstrained crystal's, and the bare levels the strained film's.", "hse06_gap_eV": 2.03, "r2scan_rvv10_gap_without_spin_orbit_coupling_eV": 0.72, "spin_orbit_coupling_included": true, "bare_ionisation_energy_eV": 6.78, "bare_electron_affinity_eV": 4.75}, "fit": "2 cells of Ag₂SeO₄(111) on 6 of RbHoS₂(0001), with [01-1] along [1-210], in 84.1 Å² and 212 atoms; the film is strained by +4.2% and −3.2% in the plane and −0.6% along its normal", "values": {"valence_offset_eV": -0.83, "conduction_offset_eV": -1.95, "work_of_separation_J_per_m2": 1.18, "shortest_distance_across_A": 2.5, "interface_dipole_eV": 3.86, "alignment": "staggered (type II), with the lower conduction edge in Ag₂SeO₄ and the higher valence edge in RbHoS₂"}, "standard_errors": {}, "definitions": {"valence_offset_eV": "The film's valence edge less the substrate's.", "conduction_offset_eV": "The film's conduction edge less the substrate's.", "work_of_separation_J_per_m2": "The energy to part the interface into two relaxed slabs, with the film still strained.", "shortest_distance_across_A": "The shortest distance between an atom of the substrate and one of the film.", "interface_dipole_eV": "How far joining raises the film's levels against the substrate's, from where a common vacuum level puts them."}, "search": ["the learned potential PET-MAD, with D3's dispersion, relaxed 32 placings, and has a work of separation of 1.12 J/m² for this one", "RbHoS₂(0001) is made neutral by a partly filled outer plane, and ends, before relaxing and in 2 cells of its face, in Rb, S₂ at 2.3 Å", "Ag₂SeO₄ ends, before relaxing and in one cell of its face, in Ag, O₂ at 0.8 Å, AgO at 1.2 Å, SeO at 1.5 Å", "the potential has no spin, and was given Y in place of Ho"], "other_endings": [], "bonding": "shortest distance across 2.50 Å (Ag–S, the film's atom first); contacts within 1.17 times their covalent radii and 0.7 Å of both atoms' shortest: Ag–S 7.1 per nm² at 2.50–2.61 Å, O–Rb 14.3 per nm² at 2.67–3.23 Å, Ag–Rb 1.2 per nm² at 3.42 Å", "structure": {"cell_A": [[-8.045, 0.0, 0.0], [-2.011, -10.451, 0.0], [0.0, 0.0, 60.48]], "symbols": "Rb S S Ho Ho S S Rb Rb S S Ho Ho S S Rb Rb S S Ho Ho S S Rb Rb S S Ho Ho S S Rb Rb S S Ho Ho S S Rb Rb S S Ho Ho S S Rb Rb S S Ho Ho S S Rb Rb S S Ho Ho S S Rb Rb S S Ho Ho S S Rb Ag O O O Ag O Se Se O Ag O O O Ag Ag O O O Ag O Se Se O Ag O O O Ag Ag O O O Ag O Se Se O Ag O O O Ag Ag O O O Ag O Se Se O Ag O O O Ag Ag O O O Ag O Se Se O Ag O O O Ag Ag O O O Ag O Se Se O Ag O O O Ag Ag O O O Ag O Se Se O Ag O O O Ag Ag O O O Ag O Se Se O Ag O O O Ag Ag O O O Ag O Se Se O Ag O O O Ag Ag O O O Ag O Se Se O Ag O O O Ag", "substrate_atoms": 72, "positions_from_the_learned_potential_A": [[-8.07, -6.98, 7.31], [-2.01, -8.13, 9.39], [-8.05, -4.65, 9.37], [-6.02, -5.8, 10.84], [-2.03, -5.82, 10.88], [-8.03, -6.96, 12.35], [-6.05, -3.49, 12.35], [-8.04, -4.64, 14.66], [-2.01, -8.13, 14.66], [-2.01, -5.81, 17.0], [-6.03, -5.81, 17.0], [-6.03, -3.48, 18.47], [-8.04, -6.97, 18.47], [-8.04, -4.64, 19.93], [-2.01, -8.13, 19.93], [-6.03, -5.81, 22.27], [-2.01, -5.81, 22.27], [-8.04, -6.95, 24.57], [-6.05, -3.5, 24.55], [-2.03, -8.13, 26.06], [-8.06, -4.63, 26.09], [-6.03, -5.83, 27.52], [-2.05, -5.81, 27.49], [-8.13, -6.94, 29.77], [-4.05, -0.01, 7.31], [-6.03, -1.16, 9.39], [-6.04, -8.13, 9.37], [-4.01, -9.28, 10.84], [-8.07, -9.3, 10.88], [-6.02, -10.44, 12.35], [-4.04, -6.97, 12.35], [-6.03, -8.13, 14.66], [-6.03, -1.16, 14.66], [-8.04, -9.29, 17.0], [-4.02, -9.29, 17.0], [-4.02, -6.97, 18.47], [-4.02, -0.0, 18.47], [-6.03, -8.13, 19.93], [-6.03, -1.16, 19.93], [-4.02, -9.29, 22.27], [-8.04, -9.29, 22.27], [-6.05, -10.45, 24.52], [-4.03, -6.96, 24.53], [-6.03, -1.18, 26.07], [-6.03, -8.14, 26.04], [-4.06, -9.29, 27.49], [-8.03, -9.29, 27.51], [-4.13, -0.2, 30.01], [-2.04, -3.5, 7.31], [-4.02, -4.64, 9.39], [-2.02, -1.16, 9.37], [-8.03, -2.32, 10.84], [-4.04, -2.33, 10.88], [-2.0, -3.47, 12.35], [-0.02, -0.01, 12.35], [-2.01, -1.16, 14.66], [-4.02, -4.64, 14.66], [-4.02, -2.32, 17.0], [-8.04, -2.32, 17.0], [-8.04, -0.0, 18.47], [-2.01, -3.48, 18.47], [-2.01, -1.16, 19.93], [-4.02, -4.64, 19.93], [-8.04, -2.32, 22.27], [-4.02, -2.32, 22.27], [-2.0, -3.49, 24.54], [-10.05, -10.44, 24.54], [-4.03, -4.63, 26.07], [-2.02, -1.16, 26.04], [-8.06, -2.3, 27.54], [-4.01, -2.31, 27.46], [-2.08, -3.56, 29.83], [-6.78, -5.18, 53.0], [-7.23, -2.87, 52.8], [-6.83, -7.39, 53.17], [-4.61, -4.55, 52.28], [-2.89, -6.21, 52.14], [-1.1, -4.54, 52.01], [-5.77, -8.14, 52.17], [-4.59, -3.82, 50.79], [-9.32, -7.42, 50.91], [-7.74, -5.7, 50.36], [-5.79, -7.41, 50.66], [-8.45, -9.81, 49.9], [-6.05, -3.99, 50.0], [-6.74, -1.62, 49.39], [-6.56, -8.93, 48.87], [-7.26, -6.35, 48.13], [-1.92, -5.97, 47.94], [-4.7, -8.14, 47.66], [-5.68, -4.6, 47.61], [-8.78, -8.37, 47.34], [-8.64, -6.72, 47.28], [-4.61, -7.62, 46.08], [-4.47, -5.97, 46.01], [-7.57, -9.74, 45.75], [-8.55, -6.19, 45.7], [-6.31, -3.14, 45.41], [-5.99, -7.99, 45.23], [-6.62, -5.41, 44.62], [-1.7, -7.38, 43.97], [-7.36, -10.02, 43.36], [-5.04, -4.41, 43.17], [-7.82, -6.59, 42.89], [-5.78, -8.27, 42.84], [-3.85, -6.81, 42.57], [-3.71, -5.16, 42.51], [-7.73, -6.06, 41.31], [-7.59, -4.41, 41.25], [-5.66, -2.96, 40.98], [-8.65, -9.86, 40.93], [-6.4, -6.81, 40.64], [-9.11, -6.43, 40.46], [-6.72, -9.08, 39.85], [-4.82, -5.82, 39.2], [-5.45, -3.24, 38.59], [-5.14, -8.08, 38.41], [-7.92, -10.26, 38.12], [-8.9, -6.71, 38.07], [-6.97, -5.26, 37.8], [-6.82, -3.61, 37.74], [-7.83, -9.73, 36.54], [-7.69, -8.08, 36.48], [-5.76, -6.63, 36.21], [-6.74, -3.08, 36.16], [-1.48, -5.26, 35.88], [-4.18, -4.88, 35.69], [-1.77, -7.52, 35.05], [-7.53, -4.58, 34.61], [-5.35, -7.71, 33.94], [-7.84, -6.81, 33.78], [-5.77, -3.74, 33.26], [-4.14, -5.53, 33.31], [-7.19, -8.84, 32.16], [-6.59, -7.47, 32.86], [-6.14, -3.28, 31.69], [-2.82, -6.58, 31.21], [-1.32, -5.54, 32.78], [-6.14, -6.37, 31.73], [-4.95, -3.8, 30.69], [-7.64, -3.83, 31.29], [-4.73, -5.95, 29.6], [-3.76, -10.4, 53.0], [-4.22, -8.09, 52.8], [-1.8, -2.16, 53.17], [-9.64, -9.77, 52.28], [-5.9, -0.98, 52.14], [-6.12, -9.76, 52.01], [-0.74, -2.92, 52.17], [-9.62, -9.04, 50.79], [-4.29, -2.19, 50.91], [-2.71, -0.48, 50.36], [-0.76, -2.19, 50.66], [-3.42, -4.59, 49.9], [-3.03, -9.22, 50.0], [-3.72, -6.85, 49.39], [-1.53, -3.7, 48.87], [-2.23, -1.12, 48.13], [-4.94, -0.74, 47.94], [-7.72, -2.92, 47.66], [-2.67, -9.82, 47.61], [-3.75, -3.14, 47.34], [-3.61, -1.49, 47.28], [-7.63, -2.39, 46.08], [-7.49, -0.74, 46.01], [-2.54, -4.52, 45.75], [-3.52, -0.97, 45.7], [-3.29, -8.37, 45.41], [-0.97, -2.76, 45.23], [-1.59, -0.18, 44.62], [-4.72, -2.15, 43.97], [-2.33, -4.79, 43.36], [-2.02, -9.64, 43.17], [-2.79, -1.36, 42.89], [-0.75, -3.04, 42.84], [-6.87, -1.59, 42.57], [-8.74, -10.39, 42.51], [-2.7, -0.84, 41.31], [-4.57, -9.64, 41.25], [-2.64, -8.19, 40.98], [-3.62, -4.64, 40.93], [-1.38, -1.59, 40.64], [-4.08, -1.21, 40.46], [-1.69, -3.85, 39.85], [-7.84, -0.6, 39.2], [-2.43, -8.46, 38.59], [-8.15, -2.86, 38.41], [-2.89, -5.03, 38.12], [-3.87, -1.48, 38.07], [-1.94, -0.03, 37.8], [-3.81, -8.83, 37.74], [-2.8, -4.51, 36.54], [-2.66, -2.86, 36.48], [-0.73, -1.41, 36.21], [-3.72, -8.31, 36.16], [-4.49, -0.03, 35.88], [-9.21, -10.1, 35.69], [-4.81, -2.47, 35.08], [-4.2, -9.8, 34.5], [-0.52, -2.3, 33.88], [-3.02, -1.37, 33.95], [-2.58, -8.59, 33.01], [-7.64, -0.24, 32.7], [-2.57, -3.7, 32.71], [-1.92, -2.2, 33.01], [-2.99, -8.25, 31.41], [-6.08, -1.6, 31.68], [-5.05, -0.22, 33.49], [-1.71, -1.37, 31.61], [-1.86, -9.04, 30.5], [-4.51, -8.67, 31.06], [-2.05, -10.43, 28.57]], "relaxed_positions_A": [[-8.07, -6.98, 7.31], [-2.01, -8.13, 9.39], [-8.05, -4.65, 9.37], [-6.02, -5.8, 10.84], [-2.03, -5.82, 10.88], [-8.03, -6.96, 12.35], [-6.05, -3.49, 12.35], [-8.04, -4.64, 14.66], [-2.01, -8.13, 14.66], [-2.01, -5.81, 17.0], [-6.03, -5.81, 17.0], [-6.03, -3.48, 18.47], [-8.04, -6.97, 18.47], [-8.04, -4.64, 19.93], [-2.01, -8.13, 19.93], [-6.03, -5.81, 22.27], [-2.01, -5.81, 22.27], [-8.06, -6.95, 24.6], [-6.06, -3.49, 24.61], [-2.02, -8.14, 26.04], [-8.04, -4.63, 26.08], [-6.04, -5.81, 27.48], [-2.04, -5.84, 27.52], [-7.97, -6.84, 29.73], [-4.05, -0.01, 7.31], [-6.03, -1.16, 9.39], [-6.04, -8.13, 9.37], [-4.01, -9.28, 10.84], [-8.07, -9.3, 10.88], [-6.02, -10.44, 12.35], [-4.04, -6.97, 12.35], [-6.03, -8.13, 14.66], [-6.03, -1.16, 14.66], [-8.04, -9.29, 17.0], [-4.02, -9.29, 17.0], [-4.02, -6.97, 18.47], [-4.02, 0.0, 18.47], [-6.03, -8.13, 19.93], [-6.03, -1.16, 19.93], [-4.02, -9.29, 22.27], [-8.04, -9.29, 22.27], [-6.05, -10.46, 24.59], [-4.02, -6.97, 24.59], [-6.01, -1.19, 26.12], [-6.04, -8.12, 26.01], [-4.08, -9.31, 27.52], [-8.0, -9.27, 27.52], [-4.02, -0.04, 30.24], [-2.04, -3.5, 7.31], [-4.02, -4.64, 9.39], [-2.02, -1.16, 9.37], [-8.03, -2.32, 10.84], [-4.04, -2.33, 10.88], [-2.0, -3.47, 12.35], [-0.02, -0.01, 12.35], [-2.01, -1.16, 14.66], [-4.02, -4.64, 14.66], [-4.02, -2.32, 17.0], [-8.04, -2.32, 17.0], [-8.04, 0.0, 18.47], [-2.01, -3.48, 18.47], [-2.01, -1.16, 19.93], [-4.02, -4.64, 19.93], [-8.04, -2.32, 22.27], [-4.02, -2.32, 22.27], [-2.0, -3.5, 24.6], [-10.05, -10.47, 24.62], [-4.04, -4.62, 26.1], [-2.04, -1.2, 26.07], [-8.07, -2.35, 27.6], [-4.02, -2.32, 27.51], [-2.28, -3.71, 29.94], [-6.71, -5.03, 53.06], [-7.16, -2.72, 52.86], [-6.76, -7.24, 53.23], [-4.54, -4.4, 52.34], [-2.82, -6.06, 52.21], [-1.03, -4.39, 52.07], [-5.7, -7.99, 52.23], [-4.52, -3.67, 50.86], [-9.25, -7.27, 50.97], [-7.67, -5.55, 50.42], [-5.72, -7.26, 50.73], [-8.38, -9.66, 49.96], [-5.98, -3.84, 50.06], [-6.67, -1.47, 49.46], [-6.49, -8.78, 48.93], [-7.19, -6.2, 48.19], [-1.85, -5.82, 48.01], [-4.63, -7.99, 47.73], [-5.61, -4.45, 47.67], [-8.71, -8.22, 47.41], [-8.57, -6.57, 47.34], [-4.55, -7.47, 46.15], [-4.4, -5.82, 46.08], [-7.5, -9.59, 45.82], [-8.48, -6.04, 45.76], [-6.24, -3.0, 45.48], [-5.92, -7.84, 45.3], [-6.55, -5.26, 44.68], [-1.63, -7.23, 44.04], [-7.29, -9.87, 43.42], [-4.97, -4.26, 43.24], [-7.75, -6.44, 42.96], [-5.71, -8.12, 42.9], [-3.78, -6.66, 42.64], [-3.64, -5.01, 42.57], [-7.66, -5.91, 41.38], [-7.52, -4.26, 41.31], [-5.59, -2.81, 41.05], [-8.58, -9.71, 40.99], [-6.34, -6.66, 40.71], [-9.04, -6.28, 40.53], [-6.65, -8.93, 39.91], [-4.75, -5.67, 39.27], [-5.38, -3.09, 38.65], [-5.07, -7.93, 38.47], [-7.85, -10.11, 38.19], [-8.83, -6.56, 38.13], [-6.9, -5.11, 37.87], [-6.76, -3.46, 37.8], [-7.76, -9.58, 36.61], [-7.62, -7.93, 36.54], [-5.69, -6.48, 36.28], [-6.67, -2.93, 36.22], [-1.41, -5.11, 35.94], [-4.11, -4.73, 35.76], [-1.87, -7.41, 34.95], [-7.44, -4.6, 34.83], [-5.29, -7.43, 34.1], [-7.91, -6.86, 33.97], [-5.75, -3.86, 33.42], [-3.93, -5.55, 33.3], [-6.97, -9.06, 32.69], [-6.62, -7.51, 33.1], [-6.01, -3.4, 31.83], [-2.45, -6.53, 31.51], [-0.84, -5.25, 32.63], [-6.37, -6.51, 31.84], [-4.87, -4.08, 30.9], [-7.56, -3.72, 31.37], [-4.1, -6.97, 28.64], [-3.69, -10.25, 53.06], [-4.15, -7.95, 52.86], [-1.73, -2.01, 53.23], [-9.57, -9.62, 52.34], [-5.83, -0.83, 52.21], [-6.06, -9.61, 52.07], [-0.67, -2.77, 52.23], [-9.55, -8.89, 50.86], [-4.22, -2.04, 50.97], [-2.64, -0.33, 50.42], [-0.69, -2.04, 50.73], [-3.35, -4.44, 49.96], [-2.96, -9.07, 50.06], [-3.65, -6.7, 49.46], [-1.46, -3.55, 48.93], [-2.16, -0.97, 48.19], [-4.87, -0.59, 48.01], [-7.65, -2.77, 47.73], [-2.6, -9.67, 47.67], [-3.68, -3.0, 47.41], [-3.54, -1.34, 47.34], [-7.56, -2.24, 46.15], [-7.42, -0.59, 46.08], [-2.47, -4.37, 45.82], [-3.45, -0.82, 45.76], [-3.22, -8.22, 45.48], [-0.9, -2.61, 45.3], [-1.52, -0.03, 44.68], [-4.65, -2.0, 44.04], [-2.26, -4.64, 43.42], [-1.95, -9.49, 43.24], [-2.72, -1.21, 42.96], [-0.68, -2.89, 42.9], [-6.8, -1.44, 42.64], [-8.67, -10.24, 42.57], [-2.63, -0.69, 41.38], [-4.5, -9.49, 41.31], [-2.57, -8.04, 41.05], [-3.55, -4.49, 40.99], [-1.31, -1.44, 40.71], [-4.01, -1.06, 40.53], [-1.62, -3.7, 39.91], [-7.77, -0.45, 39.27], [-2.36, -8.31, 38.65], [-8.08, -2.71, 38.47], [-2.82, -4.88, 38.19], [-3.8, -1.34, 38.13], [-1.87, 0.12, 37.87], [-3.74, -8.68, 37.8], [-2.73, -4.36, 36.61], [-2.59, -2.71, 36.54], [-0.66, -1.26, 36.28], [-3.65, -8.16, 36.22], [-4.42, 0.12, 35.94], [-9.14, -9.95, 35.76], [-4.77, -2.24, 35.01], [-4.4, -9.65, 34.59], [-0.48, -1.85, 33.9], [-3.12, -1.17, 33.82], [-2.64, -8.77, 33.06], [-7.69, -0.73, 31.06], [-2.38, -3.6, 33.0], [-1.9, -2.01, 33.07], [-2.79, -8.17, 31.52], [-5.81, -1.72, 31.81], [-6.46, -0.25, 33.61], [-1.77, -1.41, 31.54], [-1.65, -8.93, 30.57], [-4.28, -8.37, 30.87], [-2.01, -10.43, 28.4]], "largest_force_eV_per_A": 0.044}, "notes_on_the_results": {"warnings": ["RbHoS₂'s bare levels, and so the dipole, are those of its partly filled plane, and may be far from a real surface's. So may the line-up, where the crystals hardly bond.", "The joined cell has rearranged, moving an atom of Ag in Ag₂SeO₄ by 3.5 Å, and another search could end elsewhere.", "The crystals have begun to react or mix, and the values include that. These atoms have lost at least half of their shortest bonds to their own crystal, and are bonded to the other: 2 Ag of Ag₂SeO₄ (from O to S)."]}, "run_times": ["structure search with the learned potential PET-MAD and D3 (212 atoms): 865 s on 16 vCPUs (AMD EPYC).", "r²SCAN+rVV10 potentials and edges of a bulk crystal in our DFT code, 2 runs (4 to 14 atoms): 5 to 7 s each on 16 vCPUs (AMD EPYC).", "HSE06 band edges of a bulk crystal in our DFT code (4 atoms): 28 s on 16 vCPUs (Intel Xeon).", "HSE06 band edges of a bulk crystal in our DFT code (14 atoms): 20 s on 16 vCPUs (AMD EPYC).", "r²SCAN+rVV10 relaxation of a slab in our DFT code, 3 runs (72 to 212 atoms): 35 to 2,743 s each on 16 vCPUs (AMD EPYC, Intel Xeon).", "r²SCAN+rVV10 single point of a slab in our DFT code, 3 runs (72 to 212 atoms): 34 to 533 s each on 16 vCPUs (AMD EPYC)."]}